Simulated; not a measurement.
{"series": "Adsorption of the hydrides of Ge, As, Se and Br on hydroxylated wurtzite ZnO(10-10), with 3.0 terminal OH, 3.0 bridging OH and 3.0 H₂O per nm²", "what_changes": "the element", "about": "These values are gathered from the members' own records, and the series may have further members that aren't given here. A pair of members is compared in the methods that have both. The methods disagree on it if two put it in opposite orders, each by more than any stated margin, and it's otherwise too close to tell if one is within that margin. Signs are counted likewise. A percentage is null where the mean size is within the margin. Agreement between methods doesn't show that they're right.", "quantities": [{"quantity": "adsorption energy, in eV", "methods_and_checks": ["Plane-wave PAW DFT, with one adsorbate in a periodic slab's cell. A learned potential proposed the poses, r²SCAN+rVV10 relaxed the best, and the other functionals took its lowest structure, which they relaxed again on metals and left as it was elsewhere, so another form may be lower in them. Each value is for the lowest structure found in which the adsorbate stays whole, counted from the clean slab and the free adsorbate, and is negative for binding. A member that reacted in every start, or in effect in its lowest structure, is missing. Reactions weren't searched for and no barrier was calculated, so a member with no remark on a lower product may be only metastable too. Members can also differ in their cell, as each one's coverage shows, and unlike surfaces in their slab's thickness and in how fully they're ended."], "members": [{"member": "GeH4", "note": "0.7 per nm²; no bond to the surface; its class is unchecked against measurements", "r²SCAN+rVV10": -0.32, "rev-vdW-DF2": -0.24, "RPBE-D3": -0.33, "HSE06-D3": -0.34, "ωB97M-V": -0.32}, {"member": "AsH3", "note": "0.7 per nm²; no bond to the surface; its class is unchecked against measurements", "r²SCAN+rVV10": -0.34, "rev-vdW-DF2": -0.26, "RPBE-D3": -0.34, "HSE06-D3": -0.39, "ωB97M-V": -0.34}], "agreement": {"margin": 0.05, "all methods": {"on_each_member's_sign": {"agree": 2, "disagree": 0}, "on_each_pair's_order": {"agree": 0, "disagree": 0, "too_close_to_tell": 1}}, "rev-vdW-DF2 against r²SCAN+rVV10": {"on_each_member's_sign": {"agree": 2, "disagree": 0}, "on_each_pair's_order": {"agree": 0, "disagree": 0, "too_close_to_tell": 1}, "mean_difference": 0.08, "mean_absolute_difference_as_percent_of_the_mean_size": 24.2, "mean_absolute_difference_in_changes_between_members_as_percent_of_their_mean_size": null}, "RPBE-D3 against r²SCAN+rVV10": {"on_each_member's_sign": {"agree": 2, "disagree": 0}, "on_each_pair's_order": {"agree": 0, "disagree": 0, "too_close_to_tell": 1}, "mean_difference": -0.005, "mean_absolute_difference_as_percent_of_the_mean_size": 1.5, "mean_absolute_difference_in_changes_between_members_as_percent_of_their_mean_size": null}, "HSE06-D3 against r²SCAN+rVV10": {"on_each_member's_sign": {"agree": 2, "disagree": 0}, "on_each_pair's_order": {"agree": 0, "disagree": 0, "too_close_to_tell": 1}, "mean_difference": -0.035, "mean_absolute_difference_as_percent_of_the_mean_size": 10.6, "mean_absolute_difference_in_changes_between_members_as_percent_of_their_mean_size": null}, "ωB97M-V against r²SCAN+rVV10": {"on_each_member's_sign": {"agree": 2, "disagree": 0}, "on_each_pair's_order": {"agree": 0, "disagree": 0, "too_close_to_tell": 1}, "mean_difference": 0.0, "mean_absolute_difference_as_percent_of_the_mean_size": 0.0, "mean_absolute_difference_in_changes_between_members_as_percent_of_their_mean_size": null}}}]}